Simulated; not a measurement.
{"material": "P6₃/mmc BN(0001) on P-31m CaSb₂O₆(11-20)", "family": "junctions of semiconductors and insulators", "design": {"substrate": "CaSb2O6", "film": "BN", "fit": 1}, "method": "One abrupt interface between two stoichiometric slabs in vacuum, at 0 K, with the film strained to the substrate. Indices are on the axes of each space group's standard setting. Each crystal was relaxed beforehand in r²SCAN+rVV10 in VASP. The learned potential PET-MAD ranked its faces and endings, and with D3 chose the arrangement, and but for magnetic metals and some other magnets set the film's thinning and inner displacements and each slab's far face, which DFT holds as they are. r²SCAN+rVV10 in our DFT code (PAW, 480 eV, dipole correction) relaxed up to 6 Å on each side of the interface, and the same atoms of each slab alone, for up to three pairs of endings. The values are those of the pair with the highest work of separation less the cost of its two cuts, which is the potential's less what the bare slabs gain in DFT. Band edges are those of the unstrained bulk crystals in HSE06, plus any spin–orbit shift from r²SCAN in VASP, lined up by the atoms' potentials in each slab's middle, and followed to the interface along any field there.", "check_against_measurements": {"summary": "The valence offsets were compared with published measurements on 103 pairs, whatever face was measured, and the conduction offsets on 40, many of them derived from measured gaps. They were 0.91 and 0.93 eV off (root mean square). Half of the valence offsets were within 0.38 eV, but 19 missed by over 1 eV, and the worst by 3.9 eV. Sorted afterwards, those with a face that is said to be made neutral by a partly filled plane, or with a warning of a field, did no better than predicting no change, and those with a gap of over 6 eV were about 1.2 eV off. The work and the dipole are unchecked. About a fifth of the library was added after this comparison: most of its magnets, ordered alloys and semimetals, every crystal of over 24 atoms, and those with Pr, Nd or a noble gas.", "properties": {"valence offset": {"bar": "missed, with a mean error in a change of 0.92 eV, against a bar of 0.35 and 1.76 for predicting no change", "least_change_taken_as_resolved": "0.95 eV"}, "conduction offset": {"bar": "missed, with a mean error in a change of 0.70 eV, against a bar of 0.35 and 1.42 for predicting no change", "least_change_taken_as_resolved": "0.95 eV"}}}, "warnings": ["Nothing tests how far the two crystals would react in time, or whether this interface could be grown. Other faces, endings or oxygen contents can give very different values."], "substrate": {"formula": "CaSb2O6", "space_group": "P-31m", "lattice_lengths_A": [5.253, 5.253, 4.989], "face": "(11-20)", "cells_in_the_ending": 1, "outer_planes_before_relaxing": "O₃, CaSb₂ at 1.0 Å, O₃ at 1.8 Å, O₃ at 2.7 Å", "on_the_relaxed_bare_face": "each element's outermost atom lies at a depth of 0.0 Å for O, 0.9 Å for Ca and 1.0 Å for Sb", "hse06_gap_eV": 4.8, "r2scan_rvv10_gap_without_spin_orbit_coupling_eV": 3.64, "spin_orbit_coupling_included": true, "bare_ionisation_energy_eV": 9.18, "bare_electron_affinity_eV": 4.38}, "film": {"formula": "BN", "space_group": "P6_3/mmc", "lattice_lengths_A": [2.502, 2.502, 6.471], "face": "(0001)", "cells_in_the_ending": 1, "outer_planes_before_relaxing": "BN, BN at 3.2 Å", "on_the_relaxed_bare_face": "each element's outermost atom lies at a depth of 0.0 Å for N and 0.0 Å for B", "note": "The lattice lengths are the unstrained crystal's, and the bare levels the strained film's.", "hse06_gap_eV": 5.52, "r2scan_rvv10_gap_without_spin_orbit_coupling_eV": 4.72, "spin_orbit_coupling_included": false, "bare_ionisation_energy_eV": 6.94, "bare_electron_affinity_eV": 1.42}, "fit": "8 cells of BN(0001) on 1 of CaSb₂O₆(11-20), with [11-20] along [0001], in 45.4 Å² and 159 atoms; the film is strained by +5.0% and −0.3% in the plane and +0.5% along its normal", "values": {"valence_offset_eV": 2.04, "conduction_offset_eV": 2.76, "work_of_separation_J_per_m2": 0.3, "shortest_distance_across_A": 2.79, "interface_dipole_eV": -0.2, "alignment": "staggered (type II), with the lower conduction edge in CaSb₂O₆ and the higher valence edge in BN"}, "standard_errors": {}, "definitions": {"valence_offset_eV": "The film's valence edge less the substrate's.", "conduction_offset_eV": "The film's conduction edge less the substrate's.", "work_of_separation_J_per_m2": "The energy to part the interface into two relaxed slabs, with the film still strained.", "shortest_distance_across_A": "The shortest distance between an atom of the substrate and one of the film.", "interface_dipole_eV": "How far joining raises the film's levels against the substrate's, from where a common vacuum level puts them."}, "search": ["the learned potential PET-MAD, with D3's dispersion, relaxed 32 placings, and has a work of separation of 0.37 J/m² for this one", "CaSb₂O₆ ends, before relaxing and in one cell of its face, in O₃, CaSb₂ at 1.0 Å, O₃ at 1.8 Å, O₃ at 2.7 Å", "BN ends, before relaxing and in one cell of its face, in BN, BN at 3.2 Å"], "other_endings": [], "bonding": "shortest distance across 2.79 Å (B–O, the film's atom first); contacts within 1.17 times their covalent radii and 0.7 Å of both atoms' shortest: none", "structure": {"cell_A": [[4.989, 0.0, 0.0], [0.0, 9.098, 0.0], [0.0, 0.0, 50.4]], "symbols": "O O O Ca Sb Sb O O O O O O Ca Sb Sb O O O O O O Ca Sb Sb O O O O O O Ca Sb Sb O O O O O O Ca Sb Sb O O O O O O Ca Sb Sb O O O O O O Ca Sb Sb O O O B N B N B N B N B N B N B N B N B N B N B N B N B N B N B N B N B N B N B N B N B N B N B N B N B N B N B N B N B N B N B N B N B N B N B N B N B N B N B N B N B N B N B N B N B N B N B N B N", "substrate_atoms": 63, "positions_from_the_learned_potential_A": [[1.41, 1.65, 6.6], [1.41, 7.45, 6.6], [1.21, 4.55, 6.83], [0.14, 9.1, 7.56], [2.19, 6.09, 7.59], [2.19, 3.01, 7.59], [3.44, 4.55, 8.05], [3.52, 7.34, 8.51], [3.52, 1.75, 8.51], [1.33, 6.2, 9.35], [1.33, 2.9, 9.35], [1.4, 9.1, 9.53], [4.9, 4.55, 10.21], [2.5, 1.52, 10.21], [2.5, 7.57, 10.21], [3.6, 9.1, 10.88], [3.59, 2.87, 11.19], [3.59, 6.22, 11.18], [1.4, 1.67, 11.88], [1.4, 7.42, 11.88], [1.4, 4.55, 12.15], [0.0, 9.1, 12.84], [2.49, 6.07, 12.84], [2.49, 3.03, 12.84], [3.59, 4.55, 13.54], [3.59, 7.42, 13.81], [3.59, 1.67, 13.81], [1.4, 6.22, 14.5], [1.4, 2.88, 14.5], [1.4, 9.1, 14.78], [0.0, 4.55, 15.47], [2.49, 1.52, 15.47], [2.49, 7.58, 15.47], [3.59, 9.1, 16.17], [3.59, 2.88, 16.44], [3.59, 6.22, 16.44], [1.4, 1.67, 17.13], [1.4, 7.42, 17.13], [1.4, 4.55, 17.4], [0.0, 9.1, 18.1], [2.49, 6.07, 18.1], [2.49, 3.03, 18.1], [3.59, 4.55, 18.79], [3.54, 7.46, 19.08], [3.54, 1.64, 19.08], [1.39, 6.22, 19.77], [1.39, 2.88, 19.77], [1.33, 0.0, 20.12], [0.06, 4.55, 20.7], [2.46, 1.52, 20.74], [2.46, 7.58, 20.74], [3.55, 0.0, 21.44], [3.65, 2.9, 21.61], [3.64, 6.2, 21.6], [1.45, 1.76, 22.46], [1.46, 7.35, 22.46], [1.55, 4.55, 22.91], [4.85, 0.01, 23.33], [2.79, 6.09, 23.36], [2.79, 3.01, 23.36], [3.76, 4.55, 24.13], [3.62, 7.43, 24.35], [3.6, 1.67, 24.36], [4.66, 5.92, 43.8], [0.91, 6.69, 43.8], [0.91, 6.63, 40.43], [4.66, 5.87, 40.43], [4.65, 5.9, 37.04], [0.9, 6.67, 37.04], [0.91, 6.66, 33.78], [4.65, 5.89, 33.78], [4.64, 5.91, 30.39], [0.9, 6.68, 30.39], [0.91, 6.63, 27.02], [4.65, 5.86, 27.03], [3.41, 3.64, 43.8], [4.66, 4.41, 43.8], [4.66, 4.36, 40.43], [3.41, 3.59, 40.43], [3.4, 3.63, 37.04], [4.65, 4.4, 37.04], [4.65, 4.38, 33.78], [3.4, 3.62, 33.78], [3.4, 3.64, 30.39], [4.64, 4.41, 30.39], [4.65, 4.36, 27.01], [3.41, 3.58, 27.04], [2.16, 5.92, 43.8], [3.41, 6.69, 43.8], [3.41, 6.63, 40.43], [2.16, 5.87, 40.43], [2.15, 5.9, 37.04], [3.4, 6.67, 37.04], [3.4, 6.66, 33.78], [2.16, 5.89, 33.78], [2.15, 5.91, 30.39], [3.4, 6.68, 30.4], [3.41, 6.64, 27.02], [2.16, 5.86, 26.99], [0.92, 3.64, 43.8], [2.16, 4.41, 43.8], [2.16, 4.36, 40.43], [0.91, 3.59, 40.43], [0.9, 3.63, 37.04], [2.15, 4.4, 37.04], [2.16, 4.38, 33.78], [0.91, 3.62, 33.78], [0.9, 3.64, 30.39], [2.15, 4.41, 30.39], [2.16, 4.35, 27.02], [0.91, 3.59, 27.01], [4.66, 1.37, 43.8], [0.91, 2.14, 43.8], [0.91, 2.09, 40.43], [4.66, 1.32, 40.43], [4.65, 1.35, 37.04], [0.9, 2.12, 37.04], [0.91, 2.11, 33.78], [4.65, 1.34, 33.78], [4.64, 1.36, 30.39], [0.9, 2.13, 30.4], [0.91, 2.07, 27.05], [4.66, 1.31, 27.08], [3.41, 8.19, 43.8], [4.66, 8.96, 43.8], [4.66, 8.91, 40.43], [3.41, 8.14, 40.43], [3.4, 8.18, 37.04], [4.65, 8.94, 37.04], [4.65, 8.93, 33.78], [3.4, 8.17, 33.78], [3.4, 8.19, 30.39], [4.64, 8.95, 30.4], [4.65, 8.9, 27.08], [3.41, 8.14, 27.11], [2.16, 1.37, 43.8], [3.41, 2.14, 43.8], [3.41, 2.09, 40.43], [2.16, 1.32, 40.43], [2.15, 1.35, 37.04], [3.4, 2.12, 37.04], [3.4, 2.11, 33.78], [2.16, 1.34, 33.78], [2.15, 1.36, 30.39], [3.4, 2.13, 30.4], [3.41, 2.08, 27.03], [2.16, 1.31, 27.07], [0.92, 8.19, 43.8], [2.16, 8.96, 43.8], [2.16, 8.91, 40.43], [0.91, 8.14, 40.43], [0.9, 8.18, 37.04], [2.15, 8.94, 37.04], [2.16, 8.93, 33.78], [0.91, 8.17, 33.78], [0.9, 8.19, 30.39], [2.15, 8.95, 30.4], [2.16, 8.9, 27.06], [0.91, 8.14, 27.03]], "relaxed_positions_A": [[1.41, 1.65, 6.6], [1.41, 7.45, 6.6], [1.21, 4.55, 6.83], [0.14, 9.1, 7.56], [2.19, 6.09, 7.59], [2.19, 3.01, 7.59], [3.44, 4.55, 8.05], [3.52, 7.34, 8.51], [3.52, 1.75, 8.51], [1.33, 6.2, 9.35], [1.33, 2.9, 9.35], [1.4, 9.1, 9.53], [4.9, 4.55, 10.21], [2.5, 1.52, 10.21], [2.5, 7.57, 10.21], [3.6, 9.1, 10.88], [3.59, 2.87, 11.19], [3.59, 6.22, 11.18], [1.4, 1.67, 11.88], [1.4, 7.42, 11.88], [1.4, 4.55, 12.15], [0.0, 9.1, 12.84], [2.49, 6.07, 12.84], [2.49, 3.03, 12.84], [3.59, 4.55, 13.54], [3.59, 7.42, 13.81], [3.59, 1.67, 13.81], [1.4, 6.22, 14.5], [1.4, 2.88, 14.5], [1.4, 9.1, 14.78], [0.0, 4.55, 15.47], [2.49, 1.52, 15.47], [2.49, 7.58, 15.47], [3.59, 9.1, 16.17], [3.59, 2.88, 16.44], [3.59, 6.22, 16.44], [1.4, 1.67, 17.13], [1.4, 7.42, 17.13], [1.4, 4.55, 17.4], [0.0, 9.1, 18.1], [2.49, 6.07, 18.1], [2.49, 3.03, 18.1], [3.59, 4.55, 18.79], [3.54, 7.46, 19.06], [3.54, 1.64, 19.06], [1.38, 6.22, 19.75], [1.38, 2.87, 19.75], [1.34, 0.0, 20.09], [0.08, 4.55, 20.74], [2.46, 1.52, 20.73], [2.46, 7.58, 20.73], [3.55, 0.0, 21.42], [3.63, 2.91, 21.57], [3.63, 6.19, 21.57], [1.44, 1.78, 22.43], [1.44, 7.32, 22.43], [1.53, 4.55, 22.92], [4.87, 0.0, 23.37], [2.79, 6.08, 23.34], [2.78, 3.02, 23.34], [3.82, 4.55, 24.01], [3.59, 7.45, 24.29], [3.58, 1.66, 24.3], [4.65, 5.88, 43.61], [0.91, 6.64, 43.61], [0.91, 6.59, 40.24], [4.65, 5.82, 40.24], [4.64, 5.86, 36.85], [0.9, 6.63, 36.85], [0.9, 6.62, 33.6], [4.64, 5.85, 33.6], [4.65, 5.93, 30.31], [0.91, 6.69, 30.31], [0.91, 6.61, 27.03], [4.66, 5.84, 27.04], [3.4, 3.6, 43.61], [4.65, 4.37, 43.61], [4.65, 4.32, 40.24], [3.4, 3.55, 40.24], [3.39, 3.58, 36.85], [4.64, 4.35, 36.85], [4.64, 4.34, 33.6], [3.4, 3.57, 33.6], [3.4, 3.65, 30.31], [4.65, 4.42, 30.31], [4.65, 4.33, 27.02], [3.41, 3.57, 27.05], [2.16, 5.88, 43.61], [3.4, 6.64, 43.61], [3.4, 6.59, 40.24], [2.15, 5.82, 40.24], [2.15, 5.86, 36.85], [3.39, 6.63, 36.85], [3.4, 6.62, 33.6], [2.15, 5.85, 33.6], [2.16, 5.92, 30.31], [3.4, 6.69, 30.31], [3.41, 6.61, 27.04], [2.16, 5.84, 27.0], [0.91, 3.6, 43.61], [2.16, 4.37, 43.61], [2.15, 4.32, 40.24], [0.91, 3.55, 40.24], [0.9, 3.58, 36.85], [2.15, 4.35, 36.85], [2.15, 4.34, 33.6], [0.9, 3.57, 33.6], [0.91, 3.65, 30.31], [2.16, 4.42, 30.31], [2.16, 4.33, 27.02], [0.91, 3.56, 27.01], [4.65, 1.33, 43.61], [0.91, 2.09, 43.61], [0.91, 2.04, 40.24], [4.65, 1.28, 40.24], [4.64, 1.31, 36.85], [0.9, 2.08, 36.85], [0.9, 2.07, 33.6], [4.64, 1.3, 33.6], [4.65, 1.38, 30.31], [0.91, 2.14, 30.31], [0.91, 2.05, 27.07], [4.65, 1.29, 27.09], [3.4, 8.15, 43.61], [4.65, 8.92, 43.61], [4.65, 8.87, 40.24], [3.4, 8.1, 40.24], [3.39, 8.13, 36.85], [4.64, 8.9, 36.85], [4.64, 8.89, 33.6], [3.4, 8.12, 33.6], [3.4, 8.2, 30.31], [4.65, 8.97, 30.31], [4.65, 8.89, 27.09], [3.41, 8.12, 27.12], [2.16, 1.33, 43.61], [3.4, 2.09, 43.61], [3.4, 2.04, 40.24], [2.15, 1.28, 40.24], [2.15, 1.31, 36.85], [3.39, 2.08, 36.85], [3.4, 2.07, 33.6], [2.15, 1.3, 33.6], [2.15, 1.37, 30.31], [3.4, 2.14, 30.31], [3.41, 2.06, 27.05], [2.16, 1.29, 27.07], [0.91, 8.15, 43.61], [2.16, 8.92, 43.61], [2.15, 8.87, 40.24], [0.91, 8.1, 40.24], [0.9, 8.13, 36.85], [2.15, 8.9, 36.85], [2.15, 8.89, 33.6], [0.9, 8.12, 33.6], [0.9, 8.2, 30.31], [2.15, 8.97, 30.31], [2.17, 8.88, 27.07], [0.91, 8.12, 27.03]], "largest_force_eV_per_A": 0.128}, "run_times": ["structure search with the learned potential PET-MAD and D3 (159 atoms): 569 s on 16 vCPUs (AMD EPYC).", "r²SCAN+rVV10 potentials and edges of a bulk crystal in our DFT code, 2 runs (4 to 9 atoms): 3 to 4 s each on 16 vCPUs (AMD EPYC).", "HSE06 band edges of a bulk crystal in our DFT code, 2 runs (4 to 9 atoms): 4 to 10 s each on 16 vCPUs (AMD EPYC).", "r²SCAN+rVV10 relaxation of a slab in our DFT code, 3 runs (63 to 159 atoms): 28 to 622 s each on 16 vCPUs (AMD EPYC, Intel Xeon).", "r²SCAN+rVV10 single point of a slab in our DFT code, 3 runs (63 to 159 atoms): 29 to 370 s each on 16 vCPUs (AMD EPYC, Intel Xeon)."]}